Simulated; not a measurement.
{"subject": "Diffusion of the Al interstitial along the Σ5 (210)[001] symmetric tilt boundary of RuAl (CsCl type)", "series": ["Interstitials diffusing along the Σ5 (210)[001] symmetric tilt boundary of RuAl (CsCl type), in which the moving element changes", "Diffusion of the Al interstitial along grain boundaries of RuAl (CsCl type), in which the boundary changes"], "method": "Plane-wave PAW r²SCAN, at a cutoff of 450 eV, with no spin–orbit coupling, zero-point energy, tunnelling or entropy. The periodic cell has 204 sites and one defect, 8.9 Å from its images. Its size is fixed, as are the atoms at its second boundary, 11.6 Å away. The perfect crystal's cell has 128 sites, and meshes that are about as dense. The perfect crystal's lowest form was also relaxed in r²SCAN in a cell of 432 sites. That changes its lowest energy by -0.10 eV in r²SCAN, and the segregation energies count from there. PBEsol and RPBE take r²SCAN's change. The perfect crystal's barriers are still the smaller cell's. A learned potential proposed the defect's forms and the hops between them, some of several atoms at once, within about 4.5 Å of the boundary. An optimiser of ours then relaxed on r²SCAN's forces the forms that might be lowest, and the forms and saddles of the lowest routes, aiming at 0.03 eV/Å, on 3 k-points and with a Gaussian smearing of 0.25 eV. Those runs had no spin. Hops in which atoms pass from site to site in a ring round the cell, or that take an antisite about half its width from the rest of the defect, were left out. Each relaxed hop was traced from end to end, in steps that move no atom by more than about 1 Å, so a short one may have no points but its ends and its top. No frequencies were calculated. Each energy is a single point on 20 k-points, with a search for lower electronic states, extrapolated from a smearing of 0.15 eV. There the program solves a few k-points and interpolates to the rest, and the search's trials take a coarser mesh. The other methods are such single points on r²SCAN's deciding structures, on 20 k-points, scaled to their own volume of RuAl: PBEsol (360 eV, lengths × 0.9975) and RPBE (360 eV, lengths × 1.0131). Lengths, charges and moments are r²SCAN's. A route is a chain of hops that carries the defect on without end, at least partly along the named direction, and its migration barrier is its highest point over that defect's lowest form. Forms with Al on the other element's site, beside an extra atom of that, were sought too, and a barrier counts from one if it's lowest. Hops to them weren't sought systematically, though any that turned up count, and that atom wasn't followed away. The clean boundary has the crystal's composition, and a strongly bound defect may mean that a real one doesn't. Each migration barrier counts from the lowest state in its own cell, so where the boundary binds the mover it can have a higher one than the crystal and still carry more.", "known_errors": "In random cases without a gap, a second search, twice as hard and on another potential, changed the easiest direction's value by 0.03 eV on average (2% of the mean value), and by over 0.1 eV in 4 of 32, and the other direction's by 0.02 eV on average (1% of the mean value), and by over 0.1 eV in 3 of 32. In tests, mostly of metals' grain boundaries, a new search in a cell of about twice the area changed the easiest direction's value by 0.15 eV on average (8% of the mean value), and by over 0.1 eV in 7 of 12, and the other direction's by 0.13 eV on average (6% of the mean value), and by over 0.1 eV in 3 of 11. One ordered boundary or interface at 0 K isn't a real one, which is more disordered and has many routes. ", "lab_check": "Too few measurements could be compared to pass or fail our migration barriers in conducting compounds. The mean error of r²SCAN was 1.56 eV for 3 loosely measured activation energies of guests in films of TiN (205% of their size, with all of ours too high). Such measurements disagree widely, and a film may have open gaps between its grains.", "clean_boundary": {"method": "r²SCAN", "crystal": "CsCl type", "sigma": 5, "disorientation_deg": 36.87, "energy_J_m2": 1.198, "excess_volume_A": 0.22, "work_of_separation_J_m2": 3.83, "roomiest_hole_radius_A": 2.08, "roomiest_hole_radius_in_the_bulk_A": 1.67, "repeat_in_coincidence_cells": 2, "found_by": "A search of 1,671 trials on interatomic potentials, ranked by the learned PET-MAD, varied the grains' slide, the boundary's number of atoms and its repeat, at the crystal's composition. r²SCAN relaxed the lowest candidates, and this is the lowest of those that ended soundly, or the simplest that ties with it."}, "doubts": ["Some of these results are doubtful; see the notes after them."], "in_the_perfect_crystal": [{"defect": "the Al interstitial", "searched": {"PET-MAD": {"starts": 105, "forms": 3, "paths": 252}, "r²SCAN": {"forms": 2, "paths": 1, "further_tops_looked_at": 9}}, "forms": [{"form": "A", "antisites": ["Al on Ru"], "atoms_between_sites": ["Ru", "Ru"], "Al_atom_farthest_off_a_site": {"neighbours_A": {"Ru": [2.23, 2.41], "Al": [2.54, 2.54, 2.54, 2.54]}, "next_atom_beyond_those_A": 2.9, "Voronoi_volume_A3": 13.3, "from_the_nearest_Al_site_A": 2.28, "Bader_charge_e": 1.49}, "host_atoms_well_off_their_sites": 3, "over_the_lowest_form_eV": {"r²SCAN": 0.0}}, {"form": "B", "atoms_between_sites": ["Al", "Al"], "Al_atom_farthest_off_a_site": {"neighbours_A": {"Al": [2.16, 2.49, 2.49], "Ru": [2.22, 2.22, 2.68, 2.68, 2.68, 2.68]}, "next_atom_beyond_those_A": 3.15, "Voronoi_volume_A3": 11.6, "from_the_nearest_Al_site_A": 1.13}, "host_atoms_well_off_their_sites": 2, "over_the_lowest_form_eV": {"r²SCAN": 0.44}}], "main_hops": [{"hop": 1, "between_forms": ["A", "B"], "atoms_that_move_A": [["Al", 1.31], ["Ru", 1.29], ["Ru", 0.9], ["Al", 0.81]], "Al_at_the_top": {"neighbours_A": {"Ru": [2.24, 2.28, 2.66, 2.66], "Al": [2.24, 2.48, 2.48, 2.77]}, "next_atom_beyond_those_A": 3.03, "Voronoi_volume_A3": 12.2, "moment_muB": 0.01}, "top_over_its_two_ends_eV": {"r²SCAN": [0.53, 0.1]}, "top_over_the_lowest_form_eV": {"r²SCAN": 0.53}}], "lowest_route_in_any_direction": {"hops_in_a_repeat": 2, "repeat_A": 4.21, "highest_hop": 1, "migration_barrier_eV": {"r²SCAN": 0.53, "PBEsol": 0.33, "RPBE": 0.38}}}], "at_the_boundary": [{"defect": "the Al interstitial", "searched": {"PET-MAD": {"starts": 375, "forms": 35, "paths": 611}, "r²SCAN": {"forms": 10, "paths": 13, "further_tops_looked_at": 42}}, "forms": [{"form": "A", "atoms_between_sites": ["Al", "Ru"], "Al_atom_farthest_off_a_site": {"height_A": 0.84, "neighbours_A": {"Ru": [2.35, 2.36, 2.5, 2.55, 2.64, 2.72, 2.87], "Al": [2.6, 2.63]}, "next_atom_beyond_those_A": 3.32, "Voronoi_volume_A3": 13.8, "from_the_nearest_Al_site_A": 2.36, "moment_muB": 0.0}, "host_atoms_well_off_their_sites": 2, "over_the_lowest_form_eV": {"r²SCAN": 0.0}}, {"form": "B", "atoms_between_sites": ["Al", "Ru"], "Al_atom_farthest_off_a_site": {"height_A": 0.2, "neighbours_A": {"Ru": [2.28, 2.33, 2.34, 2.57, 2.65, 2.71], "Al": [2.45, 2.61, 2.84]}, "next_atom_beyond_those_A": 3.02, "Voronoi_volume_A3": 12.6, "from_the_nearest_Al_site_A": 2.27}, "host_atoms_well_off_their_sites": 2, "over_the_lowest_form_eV": {"r²SCAN": 0.38}}, {"form": "C", "atoms_between_sites": ["Al"], "Al_atom_farthest_off_a_site": {"height_A": 0.11, "neighbours_A": {"Ru": [2.29, 2.29, 2.34, 2.39, 2.58], "Al": [2.45, 2.46, 2.64, 2.64]}, "next_atom_beyond_those_A": 3.02, "Voronoi_volume_A3": 11.5, "from_the_nearest_Al_site_A": 2.29}, "host_atoms_well_off_their_sites": 1, "over_the_lowest_form_eV": {"r²SCAN": 0.48}}, {"form": "D", "atoms_between_sites": ["Al", "Al"], "Al_atom_farthest_off_a_site": {"height_A": 0.75, "neighbours_A": {"Ru": [2.19, 2.31, 2.35], "Al": [2.36]}, "next_atom_beyond_those_A": 2.64, "Voronoi_volume_A3": 12.7, "from_the_nearest_Al_site_A": 1.69}, "host_atoms_well_off_their_sites": 1, "over_the_lowest_form_eV": {"r²SCAN": 1.03}}, {"form": "E", "atoms_between_sites": ["Al", "Ru"], "Al_atom_farthest_off_a_site": {"height_A": 0.72, "neighbours_A": {"Ru": [2.18, 2.33, 2.47, 2.47], "Al": [2.5, 2.5]}, "next_atom_beyond_those_A": 2.98, "Voronoi_volume_A3": 13.3, "from_the_nearest_Al_site_A": 2.1}, "host_atoms_well_off_their_sites": 1, "over_the_lowest_form_eV": {"r²SCAN": 1.08}}, {"form": "F", "antisites": ["Al on Ru", "Ru on Al"], "atoms_between_sites": ["Al", "Ru"], "Al_atom_farthest_off_a_site": {"height_A": 3.05, "neighbours_A": {"Ru": [2.5, 2.57, 2.61, 2.67, 2.71, 2.75, 2.98, 3.23], "Al": [2.59, 2.64, 2.67, 2.69, 2.77]}, "next_atom_beyond_those_A": 3.86, "Voronoi_volume_A3": 13.4, "from_the_nearest_Al_site_A": 2.37, "moment_muB": 0.0}, "host_atoms_well_off_their_sites": 4, "over_the_lowest_form_eV": {"r²SCAN": 1.1}}, {"form": "G", "antisites": ["Al on Ru"], "atoms_between_sites": ["Ru", "Ru", "Ru"], "Al_atom_farthest_off_a_site": {"height_A": 3.06, "neighbours_A": {"Ru": [2.45, 2.64, 2.68, 2.7, 2.73, 2.94, 3.18], "Al": [2.6, 2.64, 2.65, 2.68, 2.7, 2.82]}, "next_atom_beyond_those_A": 3.99, "Voronoi_volume_A3": 13.5, "from_the_nearest_Al_site_A": 2.37, "moment_muB": 0.0}, "host_atoms_well_off_their_sites": 2, "over_the_lowest_form_eV": {"r²SCAN": 1.29}}, {"form": "H", "atoms_between_sites": ["Al"], "Al_atom_farthest_off_a_site": {"height_A": 0.26, "neighbours_A": {"Ru": [2.29, 2.34, 2.44], "Al": [2.37, 2.37, 2.44, 2.44, 2.5, 2.51]}, "next_atom_beyond_those_A": 3.31, "Voronoi_volume_A3": 11.1, "from_the_nearest_Al_site_A": 2.04}, "host_atoms_well_off_their_sites": 1, "over_the_lowest_form_eV": {"r²SCAN": 1.44}}, {"form": "I", "atoms_between_sites": ["Al", "Ru"], "Al_atom_farthest_off_a_site": {"height_A": 1.61, "neighbours_A": {"Ru": [2.21, 2.36, 2.47], "Al": [2.37, 2.37, 2.55, 2.55, 2.59, 2.59]}, "next_atom_beyond_those_A": 3.43, "Voronoi_volume_A3": 11.7, "from_the_nearest_Al_site_A": 1.93}, "host_atoms_well_off_their_sites": 1, "over_the_lowest_form_eV": {"r²SCAN": 1.62}}, {"form": "J", "atoms_between_sites": ["Al", "Ru"], "Al_atom_farthest_off_a_site": {"height_A": 1.64, "neighbours_A": {"Ru": [2.21, 2.38, 2.5], "Al": [2.35, 2.35, 2.54, 2.54, 2.63, 2.64]}, "next_atom_beyond_those_A": 3.14, "Voronoi_volume_A3": 11.5, "from_the_nearest_Al_site_A": 1.89}, "host_atoms_well_off_their_sites": 2, "over_the_lowest_form_eV": {"r²SCAN": 1.69}}], "main_hops": [{"hop": 1, "between_forms": ["D", "A"], "atoms_that_move_A": [["Ru", 1.21], ["Al", 1.14]], "Ru_at_the_top": {"height_A": 0.43, "neighbours_A": {"Al": [2.28, 2.41, 2.48], "Ru": [2.44, 2.66, 2.68, 2.68, 2.91, 2.94]}, "next_atom_beyond_those_A": 3.24, "Voronoi_volume_A3": 14.0}, "top_over_its_two_ends_eV": {"r²SCAN": [0.02, 1.05]}, "top_over_the_lowest_form_eV": {"r²SCAN": 1.05}}, {"hop": 2, "between_forms": ["D", "E"], "atoms_that_move_A": [["Al", 0.65]], "Al_at_the_top": {"height_A": 0.72, "neighbours_A": {"Ru": [2.18, 2.33, 2.47, 2.47], "Al": [2.5, 2.5]}, "next_atom_beyond_those_A": 2.98, "Voronoi_volume_A3": 13.3}, "top": "Its higher end, as no barrier was found between the two.", "top_over_its_two_ends_eV": {"r²SCAN": [0.05, 0.0]}, "top_over_the_lowest_form_eV": {"r²SCAN": 1.08}}, {"hop": 3, "between_forms": ["A", "A"], "atoms_that_move_A": [["Ru", 2.68], ["Al", 1.11]], "Ru_at_the_top": {"height_A": 0.52, "neighbours_A": {"Al": [2.27, 2.4, 2.54], "Ru": [2.51, 2.51, 2.78, 2.78]}, "next_atom_beyond_those_A": 3.02, "Voronoi_volume_A3": 14.3}, "top_over_its_two_ends_eV": {"r²SCAN": [1.16, 1.16]}, "top_over_the_lowest_form_eV": {"r²SCAN": 1.16}}, {"hop": 4, "between_forms": ["B", "I"], "atoms_that_move_A": [["Al", 2.46], ["Al", 2.44], ["Ru", 1.14]], "Al_at_the_top": {"height_A": 0.22, "neighbours_A": {"Ru": [2.3, 2.31, 2.31, 2.55, 2.59], "Al": [2.38, 2.54, 2.72]}, "next_atom_beyond_those_A": 3.08, "Voronoi_volume_A3": 12.7}, "top_over_its_two_ends_eV": {"r²SCAN": [1.8, 0.55]}, "top_over_the_lowest_form_eV": {"r²SCAN": 2.18}}, {"hop": 5, "between_forms": ["H", "I"], "atoms_that_move_A": [["Al", 2.43], ["Al", 2.2]], "Al_at_the_top": {"height_A": 1.52, "neighbours_A": {"Ru": [2.24, 2.33, 2.55], "Al": [2.37, 2.37, 2.62, 2.74]}, "next_atom_beyond_those_A": 2.86, "Voronoi_volume_A3": 13.0}, "top_over_its_two_ends_eV": {"r²SCAN": [0.94, 0.76]}, "top_over_the_lowest_form_eV": {"r²SCAN": 2.38}}, {"hop": 6, "between_forms": ["J", "C"], "atoms_that_move_A": [["Al", 2.55], ["Al", 2.28], ["Ru", 1.13]], "Al_at_the_top": {"height_A": 1.43, "neighbours_A": {"Ru": [2.22, 2.34, 2.52], "Al": [2.34, 2.39, 2.63, 2.65]}, "next_atom_beyond_those_A": 2.88, "Voronoi_volume_A3": 12.7}, "top_over_its_two_ends_eV": {"r²SCAN": [0.76, 1.98]}, "top_over_the_lowest_form_eV": {"r²SCAN": 2.45}}, {"hop": 7, "between_forms": ["H", "J"], "atoms_that_move_A": [["Al", 2.51], ["Al", 2.49], ["Ru", 1.05]], "Al_at_the_top": {"height_A": 0.73, "neighbours_A": {"Ru": [2.24, 2.36, 2.4, 2.57], "Al": [2.38, 2.46, 2.55]}, "next_atom_beyond_those_A": 2.89, "Voronoi_volume_A3": 12.6}, "top_over_its_two_ends_eV": {"r²SCAN": [1.47, 1.22]}, "top_over_the_lowest_form_eV": {"r²SCAN": 2.91}}], "lowest_route_along_[001]": {"hops_in_a_repeat": 5, "repeat_A": {"[001]": 2.98, "[1-20]": 0.0}, "highest_hop": 3, "migration_barrier_eV": {"r²SCAN": 1.16, "PBEsol": 1.33, "RPBE": 1.21}}, "lowest_route_along_[1-20]": {"hops_in_a_repeat": 5, "repeat_A": {"[001]": 11.93, "[1-20]": 13.34}, "highest_hop": 7, "migration_barrier_eV": {"r²SCAN": 2.91, "PBEsol": 2.93, "RPBE": 2.77}}}], "result": {"in the perfect crystal": {"migration_barrier_eV": {"r²SCAN": 0.53, "PBEsol": 0.33, "RPBE": 0.38}}, "along [001]": {"migration_barrier_eV": {"r²SCAN": 1.16, "PBEsol": 1.33, "RPBE": 1.21}}, "along [1-20]": {"migration_barrier_eV": {"r²SCAN": 2.91, "PBEsol": 2.93, "RPBE": 2.77}}, "segregation_energy_eV_negative_if_bound": {"r²SCAN": -3.17, "PBEsol": -3.69, "RPBE": -3.33}, "easiest_top_over_the_lowest_state_in_the_perfect_crystal_eV": {"r²SCAN": -2.0, "PBEsol": -2.36, "RPBE": -2.12}, "easiest_direction_less_the_perfect_crystal_eV": {"r²SCAN": 0.63, "PBEsol": 1.0, "RPBE": 0.83}, "agreement": "The methods agree on the sign. In r²SCAN, PBEsol and RPBE the migration barrier is higher along the boundary. They span 0.37 eV, or 37% of the largest.", "with_the_segregation_energy_counted": {"about": "That difference plus the segregation energy is the change in the activation energy of the flux that this defect carries, while it's dilute and in equilibrium with the perfect crystal. A strongly bound one soon fills its sites, and then gains less. Another defect may carry more.", "easiest_direction_less_the_perfect_crystal_eV": {"r²SCAN": -2.54, "PBEsol": -2.69, "RPBE": -2.5}, "agreement": "The methods agree on the sign. In r²SCAN, PBEsol and RPBE that flux has a lower activation energy along the boundary. They span 0.19 eV, or 7% of the largest."}, "log10_rates": {"about": "The common logarithm of (kT/h) exp(−E/kT), per second, with that migration barrier as E. The prefactor is assumed, and entropies and correlation are left out, so it may be off by a few powers of ten. It's for a defect that is already there.", "at_100_C": {"easiest direction": {"r²SCAN": -2.8, "PBEsol": -5.1, "RPBE": -3.5, "spread": 2.3}, "perfect crystal": {"r²SCAN": 5.7, "PBEsol": 8.4, "RPBE": 7.8, "spread": 2.7}}, "at_400_C": {"easiest direction": {"r²SCAN": 4.5, "PBEsol": 3.2, "RPBE": 4.1, "spread": 1.3}, "perfect crystal": {"r²SCAN": 9.2, "PBEsol": 10.7, "RPBE": 10.3, "spread": 1.5}}}}, "structures": {"of": "the Al interstitial, at the boundary, relaxed in r²SCAN", "cell_A": [[8.9491, 0.0, 0.0], [0.0, 13.3405, 0.0], [0.0, 0.0, 23.1187]], "boundary_at_z_A": 11.56, "symbols": "Ru Ru Ru Ru Ru Ru Ru Ru Ru Ru Ru Ru Ru Ru Ru Ru Ru Ru Al Al Al Al Al Al Al Al Al Al Al Al Al Al Al Al Al Al Ru Ru Ru Ru Ru Ru Ru Ru Ru Ru Ru Ru Ru Ru Ru Ru Ru Ru Ru Ru Ru Ru Ru Ru Ru Ru Ru Ru Ru Ru Ru Ru Ru Ru Ru Ru Ru Ru Ru Ru Ru Ru Ru Ru Ru Ru Ru Ru Ru Ru Ru Ru Ru Ru Ru Ru Ru Ru Ru Ru Ru Ru Ru Ru Ru Ru Ru Ru Ru Ru Ru Ru Ru Ru Ru Ru Ru Ru Ru Ru Ru Ru Ru Ru Al Al Al Al Al Al Al Al Al Al Al Al Al Al Al Al Al Al Al Al Al Al Al Al Al Al Al Al Al Al Al Al Al Al Al Al Al Al Al Al Al Al Al Al Al Al Al Al Al Al Al Al Al Al Al Al Al Al Al Al Al Al Al Al Al Al Al Al Al Al Al Al Al Al Al Al Al Al Al Al Al Al Al Al Al", "lowest_form_A": [[0.0, 10.87, 0.19], [0.0, 4.01, 0.53], [0.0, 7.88, 1.98], [0.0, 8.16, 21.51], [0.0, 1.5, 21.61], [1.49, 6.19, 22.34], [2.98, 10.87, 0.19], [2.98, 4.01, 0.53], [2.98, 7.88, 1.98], [2.98, 8.16, 21.51], [2.98, 1.5, 21.61], [4.47, 6.19, 22.34], [5.97, 10.87, 0.19], [5.97, 4.01, 0.53], [5.97, 7.88, 1.98], [5.97, 8.16, 21.51], [5.97, 1.5, 21.61], [7.46, 6.19, 22.34], [1.49, 8.79, 0.24], [1.49, 2.02, 0.32], [1.49, 5.8, 1.63], [1.49, 12.46, 1.63], [1.49, 3.63, 21.25], [1.49, 12.79, 22.15], [4.47, 8.79, 0.24], [4.47, 2.02, 0.32], [4.47, 5.8, 1.63], [4.47, 12.46, 1.63], [4.47, 3.63, 21.25], [4.47, 12.79, 22.15], [7.46, 8.79, 0.24], [7.46, 2.02, 0.32], [7.46, 5.8, 1.63], [7.46, 12.46, 1.63], [7.46, 3.63, 21.25], [7.46, 12.79, 22.15], [0.0, 1.17, 2.05], [0.0, 11.81, 3.44], [0.0, 5.17, 3.46], [0.01, 2.5, 4.7], [0.02, 9.18, 4.68], [-0.0, 6.5, 6.01], [0.0, 13.15, 6.06], [0.02, 3.81, 7.43], [-0.02, 10.45, 7.46], [-0.02, 1.16, 8.71], [-0.1, 7.85, 8.6], [0.07, 5.26, 10.06], [-0.02, 11.85, 10.05], [2.83, 6.54, 11.54], [-0.01, 2.44, 11.74], [-0.08, 9.38, 12.22], [0.02, 5.4, 13.55], [0.0, 12.15, 13.62], [-0.01, 1.51, 15.04], [-0.02, 8.16, 15.07], [-0.0, 10.83, 16.3], [-0.01, 4.15, 16.32], [-0.01, 6.82, 17.65], [-0.0, 0.19, 17.65], [-0.0, 9.54, 19.02], [0.0, 2.92, 19.13], [-0.0, 12.17, 20.3], [-0.0, 5.54, 20.38], [2.98, 1.17, 2.05], [2.98, 11.8, 3.44], [2.99, 5.17, 3.46], [2.99, 2.5, 4.7], [2.98, 9.17, 4.7], [2.98, 6.5, 6.06], [2.99, 13.15, 6.06], [2.99, 3.79, 7.43], [3.0, 10.47, 7.46], [2.99, 1.18, 8.71], [2.96, 7.8, 8.9], [3.02, 4.95, 9.77], [2.98, 11.86, 10.07], [4.83, 7.53, 10.72], [3.0, 2.31, 11.69], [2.98, 9.26, 11.96], [3.0, 5.4, 13.75], [2.98, 12.15, 13.59], [2.98, 1.5, 15.04], [2.97, 8.16, 15.06], [2.98, 10.83, 16.28], [2.99, 4.14, 16.34], [2.98, 6.82, 17.64], [2.98, 0.19, 17.65], [2.98, 9.54, 19.01], [2.98, 2.92, 19.14], [2.98, 12.17, 20.3], [2.98, 5.55, 20.37], [5.97, 1.17, 2.05], [5.97, 11.81, 3.44], [5.97, 5.17, 3.46], [5.96, 2.5, 4.7], [5.95, 9.18, 4.69], [5.98, 6.51, 6.03], [5.97, 13.14, 6.06], [5.97, 3.8, 7.43], [5.98, 10.39, 7.5], [6.0, 1.16, 8.71], [6.03, 7.82, 8.61], [5.94, 5.23, 9.98], [5.97, 11.84, 10.04], [7.36, 7.28, 10.74], [5.98, 2.45, 11.75], [5.95, 9.3, 12.14], [5.96, 5.41, 13.59], [5.95, 12.14, 13.64], [5.97, 1.5, 15.04], [5.97, 8.16, 15.04], [5.96, 10.83, 16.29], [5.97, 4.14, 16.31], [5.97, 6.82, 17.64], [5.96, 0.19, 17.65], [5.96, 9.54, 19.02], [5.96, 2.92, 19.12], [5.96, 12.17, 20.3], [5.97, 5.55, 20.37], [1.5, 3.22, 2.71], [1.5, 9.87, 2.71], [1.5, 7.2, 4.05], [1.5, 0.5, 4.09], [1.5, 4.47, 5.44], [1.49, 11.14, 5.47], [1.49, 1.81, 6.7], [1.52, 8.52, 6.68], [1.45, 5.88, 7.97], [1.49, 12.5, 8.03], [1.42, 3.04, 9.47], [1.5, 9.88, 9.41], [1.47, 0.53, 10.58], [1.56, 4.35, 11.85], [1.47, 11.27, 11.87], [1.42, 7.56, 13.27], [1.47, 0.86, 13.2], [1.48, 10.12, 14.31], [1.47, 3.43, 14.39], [1.46, 6.12, 15.69], [1.49, 12.82, 15.66], [1.49, 8.86, 17.04], [1.49, 2.2, 17.1], [1.49, 11.51, 18.28], [1.49, 4.83, 18.29], [1.49, 7.51, 19.54], [1.49, 0.84, 19.61], [1.49, 10.26, 21.03], [4.48, 3.22, 2.71], [4.47, 9.87, 2.71], [4.47, 7.2, 4.06], [4.48, 0.5, 4.09], [4.48, 4.47, 5.44], [4.49, 11.13, 5.48], [4.49, 1.81, 6.7], [4.42, 8.51, 6.68], [4.5, 5.86, 7.94], [4.48, 12.5, 8.03], [4.58, 3.02, 9.47], [4.45, 9.82, 9.52], [4.51, 0.52, 10.58], [4.43, 4.46, 11.84], [4.49, 11.29, 11.88], [4.48, 7.48, 13.25], [4.49, 0.85, 13.2], [4.46, 10.11, 14.3], [4.49, 3.42, 14.36], [4.5, 6.13, 15.7], [4.46, 12.82, 15.67], [4.47, 8.86, 17.03], [4.48, 2.2, 17.1], [4.47, 11.51, 18.27], [4.48, 4.83, 18.29], [4.47, 7.51, 19.54], [4.47, 0.84, 19.6], [4.47, 10.26, 21.03], [7.46, 3.22, 2.71], [7.46, 9.87, 2.72], [7.46, 7.21, 4.04], [7.46, 0.5, 4.09], [7.46, 4.46, 5.44], [7.45, 11.13, 5.46], [7.46, 1.83, 6.68], [7.48, 8.53, 6.58], [7.49, 5.77, 7.99], [7.46, 12.47, 8.02], [7.49, 3.15, 9.46], [7.47, 9.76, 9.65], [7.46, 0.56, 10.59], [7.45, 4.56, 11.81], [7.43, 11.35, 11.9], [7.46, 7.48, 13.21], [7.45, 0.85, 13.2], [7.45, 10.12, 14.33], [7.46, 3.45, 14.31], [7.46, 6.12, 15.64], [7.46, 12.81, 15.67], [7.45, 8.87, 17.04], [7.46, 2.2, 17.1], [7.45, 11.51, 18.28], [7.46, 4.83, 18.29], [7.46, 7.51, 19.55], [7.46, 0.84, 19.6], [7.46, 10.26, 21.03], [0.94, 7.66, 10.72]], "top_of_the_easiest_route_A": [[0.0, 10.87, 0.19], [0.0, 4.01, 0.53], [0.0, 7.88, 1.98], [0.0, 8.16, 21.51], [0.0, 1.5, 21.61], [1.49, 6.19, 22.34], [2.98, 10.87, 0.19], [2.98, 4.01, 0.53], [2.98, 7.88, 1.98], [2.98, 8.16, 21.51], [2.98, 1.5, 21.61], [4.47, 6.19, 22.34], [5.97, 10.87, 0.19], [5.97, 4.01, 0.53], [5.97, 7.88, 1.98], [5.97, 8.16, 21.51], [5.97, 1.5, 21.61], [7.46, 6.19, 22.34], [1.49, 8.79, 0.24], [1.49, 2.02, 0.32], [1.49, 5.8, 1.63], [1.49, 12.46, 1.63], [1.49, 3.63, 21.25], [1.49, 12.79, 22.15], [4.47, 8.79, 0.24], [4.47, 2.02, 0.32], [4.47, 5.8, 1.63], [4.47, 12.46, 1.63], [4.47, 3.63, 21.25], [4.47, 12.79, 22.15], [7.46, 8.79, 0.24], [7.46, 2.02, 0.32], [7.46, 5.8, 1.63], [7.46, 12.46, 1.63], [7.46, 3.63, 21.25], [7.46, 12.79, 22.15], [0.0, 1.17, 2.04], [-0.0, 11.79, 3.42], [0.0, 5.16, 3.46], [0.0, 2.48, 4.7], [-0.01, 9.15, 4.7], [0.0, 6.47, 6.06], [-0.01, 13.12, 6.03], [0.01, 3.76, 7.44], [-0.16, 10.44, 7.27], [-0.0, 1.09, 8.71], [0.04, 7.77, 8.9], [-0.03, 5.06, 9.94], [0.02, 11.69, 10.02], [1.49, 6.73, 11.04], [-0.01, 2.34, 11.65], [-0.1, 9.41, 12.4], [0.02, 5.45, 13.53], [-0.01, 12.2, 13.66], [0.0, 1.56, 15.05], [-0.01, 8.18, 15.11], [-0.0, 10.87, 16.32], [-0.0, 4.18, 16.33], [-0.0, 6.83, 17.64], [0.0, 0.22, 17.66], [0.0, 9.55, 19.03], [0.0, 2.94, 19.13], [0.0, 12.18, 20.3], [0.0, 5.55, 20.38], [2.98, 1.17, 2.04], [2.98, 11.79, 3.42], [2.98, 5.16, 3.46], [2.98, 2.48, 4.7], [2.99, 9.15, 4.7], [2.98, 6.47, 6.06], [3.0, 13.12, 6.03], [2.97, 3.76, 7.44], [3.14, 10.44, 7.28], [2.99, 1.09, 8.71], [2.94, 7.77, 8.9], [3.01, 5.06, 9.94], [2.96, 11.69, 10.02], [4.49, 7.05, 10.86], [3.0, 2.34, 11.65], [3.08, 9.41, 12.4], [2.96, 5.45, 13.53], [3.0, 12.2, 13.66], [2.98, 1.56, 15.05], [3.0, 8.18, 15.11], [2.99, 10.87, 16.32], [2.99, 4.18, 16.33], [2.98, 6.83, 17.64], [2.98, 0.22, 17.66], [2.98, 9.55, 19.03], [2.98, 2.94, 19.13], [2.98, 12.18, 20.3], [2.98, 5.55, 20.38], [5.97, 1.17, 2.04], [5.97, 11.79, 3.4], [5.97, 5.16, 3.46], [5.97, 2.48, 4.7], [5.97, 9.13, 4.71], [5.97, 6.46, 6.06], [5.97, 13.14, 6.05], [5.97, 3.77, 7.44], [5.97, 10.35, 7.54], [5.97, 1.1, 8.71], [5.97, 7.74, 8.86], [5.97, 5.12, 9.96], [5.97, 11.76, 10.03], [7.44, 7.05, 10.86], [5.97, 2.38, 11.68], [5.97, 9.32, 12.13], [5.97, 5.44, 13.56], [5.97, 12.21, 13.65], [5.97, 1.56, 15.04], [5.97, 8.17, 15.08], [5.97, 10.88, 16.33], [5.97, 4.18, 16.32], [5.97, 6.84, 17.64], [5.97, 0.22, 17.66], [5.97, 9.55, 19.03], [5.97, 2.94, 19.13], [5.97, 12.18, 20.3], [5.97, 5.55, 20.38], [1.49, 3.22, 2.71], [1.49, 9.85, 2.73], [1.49, 7.19, 4.06], [1.49, 0.48, 4.08], [1.49, 4.44, 5.44], [1.49, 11.12, 5.42], [1.49, 1.79, 6.69], [1.49, 8.45, 6.66], [1.49, 5.81, 7.99], [1.49, 12.49, 7.96], [1.49, 2.99, 9.43], [1.49, 10.03, 8.77], [1.49, 0.44, 10.57], [1.49, 4.32, 11.83], [1.49, 11.33, 11.95], [1.49, 7.57, 13.29], [1.49, 0.89, 13.2], [1.49, 10.16, 14.38], [1.49, 3.5, 14.4], [1.49, 6.14, 15.65], [1.49, 12.86, 15.68], [1.49, 8.89, 17.06], [1.49, 2.24, 17.1], [1.49, 11.53, 18.29], [1.49, 4.85, 18.29], [1.49, 7.52, 19.54], [1.49, 0.86, 19.61], [1.49, 10.26, 21.04], [4.48, 3.22, 2.71], [4.48, 9.85, 2.72], [4.47, 7.18, 4.06], [4.48, 0.49, 4.07], [4.47, 4.43, 5.45], [4.55, 11.13, 5.38], [4.47, 1.8, 6.7], [4.49, 8.41, 6.71], [4.47, 5.8, 7.98], [4.49, 12.47, 8.02], [4.49, 3.0, 9.44], [4.47, 9.64, 9.73], [4.47, 0.45, 10.58], [4.48, 4.45, 11.82], [4.5, 11.34, 11.91], [4.49, 7.51, 13.25], [4.47, 0.9, 13.2], [4.51, 10.16, 14.38], [4.47, 3.5, 14.36], [4.47, 6.13, 15.64], [4.47, 12.87, 15.69], [4.48, 8.89, 17.06], [4.48, 2.24, 17.1], [4.47, 11.53, 18.3], [4.48, 4.85, 18.29], [4.48, 7.52, 19.54], [4.47, 0.86, 19.61], [4.47, 10.26, 21.04], [7.46, 3.22, 2.71], [7.46, 9.85, 2.73], [7.46, 7.18, 4.06], [7.45, 0.49, 4.07], [7.46, 4.43, 5.45], [7.38, 11.13, 5.38], [7.46, 1.8, 6.7], [7.44, 8.41, 6.71], [7.46, 5.8, 7.98], [7.44, 12.47, 8.02], [7.44, 3.0, 9.44], [7.46, 9.63, 9.74], [7.46, 0.45, 10.58], [7.46, 4.45, 11.82], [7.43, 11.34, 11.91], [7.44, 7.51, 13.25], [7.46, 0.9, 13.2], [7.42, 10.16, 14.38], [7.47, 3.5, 14.36], [7.46, 6.13, 15.64], [7.46, 12.87, 15.69], [7.45, 8.89, 17.06], [7.46, 2.24, 17.1], [7.46, 11.53, 18.3], [7.46, 4.85, 18.29], [7.46, 7.52, 19.54], [7.46, 0.86, 19.61], [7.46, 10.26, 21.04], [1.49, 8.99, 10.76]]}, "notes_on_the_results": {"doubts": ["For the Al interstitial, in the perfect crystal: its lowest form has an atom on another element's site, and might come apart.", "For the Al interstitial, in the perfect crystal: its route in any direction passes a form with an atom on another element's site, and such routes weren't sought systematically."]}, "run_times": ["search for forms and paths on the learned potential PET-MAD (205 atoms): 10,569 s on 16 vCPUs (AMD EPYC).", "r²SCAN relaxations of forms, paths and saddles in the DFT code, 48 runs (129 to 205 atoms): 92 to 4,472 s each on 8 vCPUs (AMD EPYC, Intel Xeon).", "search for forms and paths on the learned potential PET-MAD, 17 runs (129 to 205 atoms): 2 to 4,533 s each on 8 vCPUs (AMD EPYC, Intel Xeon).", "r²SCAN single point, with a search for lower electronic states, in the DFT code, in which at least one calculation stopped for want of memory, 3 runs (205 atoms): 1,013 to 1,558 s each on 16 vCPUs (AMD EPYC, Intel Xeon).", "r²SCAN single point, with a search for lower electronic states, in the DFT code, 3 runs (205 atoms): 1,475 to 1,681 s each on 32 vCPUs (AMD EPYC 9755, Intel Xeon).", "r²SCAN single point, with a search for lower electronic states, in the DFT code, 14 runs (205 atoms): 563 to 3,178 s each on 16 vCPUs (AMD EPYC, Intel Xeon).", "PBEsol stresses of the perfect crystal, for its lattice, in the DFT code (2 atoms): 5 s on 16 vCPUs (AMD EPYC).", "PBEsol single point, with a search for lower electronic states, in the DFT code, 3 runs (205 atoms): 562 to 1,077 s each on 16 vCPUs (AMD EPYC 9755, Intel Xeon).", "RPBE stresses of the perfect crystal, for its lattice, in the DFT code (2 atoms): 5 s on 16 vCPUs (AMD EPYC).", "RPBE single point, with a search for lower electronic states, in the DFT code, 3 runs (205 atoms): 359 to 933 s each on 16 vCPUs (AMD EPYC, Intel Xeon).", "r²SCAN single point, with a search for lower electronic states, in the DFT code, 5 runs (128 to 204 atoms): 28 to 52 s each on one H200.", "PBEsol single point, with a search for lower electronic states, in the DFT code, 4 runs (128 to 204 atoms): 17 to 28 s each on one H200.", "RPBE single point, with a search for lower electronic states, in the DFT code, 4 runs (128 to 204 atoms): 17 to 24 s each on one H200.", "r²SCAN relaxation (129 atoms): 191 s on 8 vCPUs (Intel Xeon).", "r²SCAN single point, with a search for lower electronic states, in the DFT code, 3 runs (129 to 433 atoms): 35 to 218 s each on one H100.", "r²SCAN relaxation (433 atoms): 22 s on one H100."]}